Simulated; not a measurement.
{"title": "Nb dissolved in CoSi₂", "series": ["Guests in CoSi₂, between the sites", "Guests in CoSi₂, on the Co site", "Guests in CoSi₂, on the Si site", "Nb in silicides, between the sites", "Nb in silicides, on a metal's site", "Nb in silicides, on a non-metal's site"], "method": "Plane-wave PAW DFT in our DFT code, in a neutral periodic cell of the ideal crystal, of fixed size, at 0 K, with no zero-point energy or spin–orbit coupling. The learned potential PET-OMat-S 1.0 proposed starting structures, and gives none of the values. r²SCAN relaxed them with quicker settings: a 2×2×2 k-mesh, a smearing of 0.2 eV, coarser grids, larger cores for a host's late metals, and plane waves that fade out around 390 eV. r²SCAN's energies are single points at those structures, on a 5×5×5 mesh (interpolated from a coarser one) with that cutoff at 510 eV and a search for lower electronic and magnetic states, and are extrapolated from a smearing of 0.1 eV to none. PBEsol, RPBE and optB86b-vdW gave single points on the coarse mesh, with spin only where r²SCAN has moments and with those structures stretched to each one's own lattice, and take r²SCAN's correction for the mesh.", "definitions": "A solution energy is that of putting one guest atom in the crystal, and is positive where that costs energy. The guest comes from body-centred cubic Nb. A removed host atom goes to a reservoir at either of two limits. Each is where the host meets that pure element (hexagonal close-packed Co; diamond-cubic Si) or, if that comes first, where the other element's vacancies cost nothing. Each method has its own limits, which are named as in r²SCAN. These are outer bounds, which ignore antisites, the host's other compounds and any that the guest would form. A relaxation volume is by how much the defect would swell a free crystal, from the cell's pressure. The strain energy is roughly what that swelling would take off the solution energy, and hasn't been taken off. A route's highest saddle includes the making of any vacancy, and so is its activation energy in equilibrium, along its easiest direction. Routes and sites that aren't listed aren't compared, and may be lower.", "known_errors": "These solution energies haven't been checked against measurements. Interstitials' barriers in compounds haven't been checked against measurements. In tests, a final mesh 1.6 times as dense moved 9 solution energies by 0.03 eV on average (0.9% of their size, and 0.06 eV at most). Cells of twice the size moved 15 solution energies by 0.05 eV on average (1.4% of their size, and 0.19 eV at most). VASP in our DFT code's place moved 9 solution energies by 0.01 eV on average (0.3% of their size, and 0.03 eV at most).", "host": {"name": "CoSi₂", "structure": "fluorite", "space_group": "Fm-3m (225)", "r²SCAN lattice constants, Å": [5.316, 5.316, 5.316], "r²SCAN bulk modulus, GPa": 197, "supercell": "192 sites, at least 15.04 Å from their images", "formation energy, eV per atom": {"r²SCAN": -0.41, "PBEsol": -0.58, "RPBE": -0.41, "optB86b-vdW": -0.45}, "r²SCAN mean Bader charges, e": {"Co": -1.16, "Si": 0.58}, "r²SCAN chemical potentials, in eV from the pure elements'": {"Co-rich": {"Co": 0.0, "Si": -0.62}, "Si-rich": {"Co": -1.23, "Si": 0.0}}}, "sites": {"on the Co site": {"solution energy, eV": {"against pure Co": {"r²SCAN": 2.64, "PBEsol": 2.9, "RPBE": 2.53, "optB86b-vdW": 2.74}, "Co-rich": {"r²SCAN": 2.64, "PBEsol": 2.9, "RPBE": 2.53, "optB86b-vdW": 2.74}, "Si-rich": {"r²SCAN": 1.41, "PBEsol": 1.17, "RPBE": 1.29, "optB86b-vdW": 1.4}}, "agreement": "r²SCAN, PBEsol, RPBE and optB86b-vdW put its value against pure Co from 2.53 to 2.90 eV, a spread of 14% of r²SCAN's value.", "in r²SCAN": {"guest's nearest atoms' distances, Å": {"Si": [2.42, 2.42, 2.43, 2.43, 2.77, 2.77, 2.77, 2.78], "Co": [3.13, 3.13, 3.13, 3.13]}, "guest's Bader charge, e": 0.68, "guest's Bader volume, Å³": 14.6, "guest's moment, μB": 0.0, "relaxation volume, Å³": 12.4, "those distances in the perfect crystal, Å": {"Si": [2.3, 2.3, 2.3, 2.3, 2.3, 2.3, 2.3, 2.3]}, "guest's distance from the site, Å": 0.87, "largest move of a host atom, Å": 0.49, "strain energy of the fixed cell, eV": 0.04, "atoms around the guest (x y z from it, Å)": "Si 1.67 -0.56 -1.67; Si -1.67 -0.56 1.67; Si 1.67 -0.56 1.67; Si -1.67 -0.56 -1.67; Si -1.32 2.05 1.32; Si 1.32 2.05 -1.32; Si -1.32 2.05 -1.32; Si 1.32 2.05 1.32; Co 0.00 -1.70 2.62; Co 2.62 -1.70 0.00; Co -2.62 -1.71 0.00; Co 0.00 -1.71 -2.62"}}, "on the Si site": {"solution energy, eV": {"against pure Si": {"r²SCAN": 0.58, "PBEsol": 0.75, "RPBE": 0.43, "optB86b-vdW": 0.49}, "Co-rich": {"r²SCAN": -0.04, "PBEsol": -0.12, "RPBE": -0.19, "optB86b-vdW": -0.18}, "Si-rich": {"r²SCAN": 0.58, "PBEsol": 0.75, "RPBE": 0.43, "optB86b-vdW": 0.49}}, "agreement": "r²SCAN, PBEsol, RPBE and optB86b-vdW put its value against pure Si from 0.43 to 0.75 eV, a spread of 55% of r²SCAN's value.", "in r²SCAN": {"guest's nearest atoms' distances, Å": {"Co": [2.36, 2.36, 2.36, 2.36], "Si": [2.72, 2.72, 2.72, 2.72, 2.72, 2.72]}, "guest's Bader charge, e": 1.26, "guest's Bader volume, Å³": 12.9, "guest's moment, μB": 0.0, "relaxation volume, Å³": 8.8, "those distances in the perfect crystal, Å": {"Co": [2.3, 2.3, 2.3, 2.3], "Si": [2.66, 2.66, 2.66, 2.66, 2.66, 2.66]}, "guest's distance from the site, Å": 0.0, "largest move of a host atom, Å": 0.06, "strain energy of the fixed cell, eV": 0.02, "atoms around the guest (x y z from it, Å)": "Co -1.36 -1.36 -1.36; Co 1.36 1.36 -1.36; Co -1.36 1.36 1.36; Co 1.36 -1.36 1.36; Si 0.00 2.72 0.00; Si 2.72 0.00 0.00; Si 0.00 0.00 2.72; Si -2.72 0.00 0.00; Si 0.00 0.00 -2.72; Si 0.00 -2.72 0.00"}}, "added, as an interstitial": {"solution energy, eV": {"r²SCAN": 0.21, "PBEsol": 0.17, "RPBE": 0.12, "optB86b-vdW": 0.26}, "agreement": "r²SCAN, PBEsol, RPBE and optB86b-vdW put it from 0.12 to 0.26 eV, a spread of 67% of r²SCAN's value.", "in r²SCAN": {"form": "The guest lies off the sites, 2.3 Å from the nearest.", "guest's nearest atoms' distances, Å": {"Si": [2.51, 2.51, 2.51, 2.51, 2.51, 2.51, 2.51, 2.51], "Co": [2.64, 2.64, 2.64, 2.64, 2.64, 2.64]}, "guest's Bader charge, e": 1.01, "guest's Bader volume, Å³": 11.1, "guest's moment, μB": 0.0, "relaxation volume, Å³": 17.4, "atoms around the guest (x y z from it, Å)": "Si -1.45 -1.45 1.44; Si 1.44 -1.45 -1.45; Si 1.45 -1.45 1.45; Si 1.45 1.45 -1.45; Si -1.45 1.45 1.45; Si -1.45 1.44 -1.45; Si -1.45 -1.45 -1.45; Si 1.45 1.45 1.45; Co 2.64 0.00 0.00; Co 0.00 0.00 2.64; Co 0.00 2.64 0.00; Co 0.00 0.00 -2.64; Co -2.64 0.00 0.00; Co 0.00 -2.64 0.00", "strain energy of the fixed cell, eV": 0.08}}}, "compared": {"Co-rich": {"lowest of these sites": {"r²SCAN": "Si site", "PBEsol": "Si site", "RPBE": "Si site", "optB86b-vdW": "Si site"}, "each route's highest saddle over the guest on its lowest site, eV": {"as an interstitial": {"r²SCAN": 2.94, "PBEsol": 2.87, "RPBE": 2.83, "optB86b-vdW": 3.01}}}, "Si-rich": {"lowest of these sites": {"r²SCAN": "interstitial", "PBEsol": "interstitial", "RPBE": "interstitial", "optB86b-vdW": "interstitial"}, "each route's highest saddle over the guest on its lowest site, eV": {"as an interstitial": {"r²SCAN": 2.69, "PBEsol": 2.59, "RPBE": 2.52, "optB86b-vdW": 2.58}}}}, "run_times": ["r²SCAN relaxation of the perfect supercell, in our DFT code (192 atoms): 121 s on 16 vCPUs (AMD EPYC).", "r²SCAN single points at the full cutoff, on the fine mesh with a search for lower electronic states, and on the coarse mesh, in our DFT code (192 atoms): 898 s on 32 vCPUs (AMD EPYC).", "single points in PBEsol, RPBE, optB86b-vdW, in our DFT code (192 atoms): 211 s on 8 vCPUs (AMD EPYC).", "relaxations of a reference crystal or molecule in each functional, in our DFT code, 8 runs (1 to 8 atoms): 6 to 29 s each on 8 vCPUs (AMD EPYC).", "a search for single sites' forms with the learned potential PET-OMat-S 1.0, which only proposes structures, 2 runs (192 atoms): 84 to 116 s each on 4 vCPUs (Intel Xeon).", "r²SCAN relaxations of one site, in our DFT code, 2 runs (192 atoms): 328 to 646 s each on 8 vCPUs (AMD EPYC, Intel Xeon).", "r²SCAN single points at the full cutoff, on the fine mesh with a search for lower electronic states, and on the coarse mesh, in our DFT code, 5 runs (192 to 193 atoms): 48 to 88 s each on one H100.", "single points in PBEsol, RPBE, optB86b-vdW, in our DFT code, 3 runs (192 to 193 atoms): 17 to 63 s each on one H100.", "a search for forms and paths with the learned potential PET-OMat-S 1.0, which only proposes structures, 2 runs (193 atoms): 1,471 to 2,218 s each on 8 vCPUs (AMD EPYC).", "a stretch of the search for the lowest path, which is many r²SCAN relaxations and elastic bands, in our DFT code (193 atoms): 393 s on one H100."]}